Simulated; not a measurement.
{"formula": "BaAl2Br8", "space_group": "P2/c", "property": "effective masses", "method": {"name": "r²SCAN+rVV10 without spin–orbit coupling or phonons, as the bare bands' conductivity masses, averaged over each edge's carriers at 300 K", "program": "The DFT code and BoltzTraP2 26.3.1", "known_error": "We have no test on bands as narrow as its holes', whose masses depend strongly on the functional, and whose real carriers often hop as small polarons, while in our tests the electrons' masses of 12 semiconductors were 8% off HSE06's."}, "notes": ["The layers lie in the bc plane.", "A carrier's mass is the harmonic mean over directions.", "The distance to the next band is the least at one k-point, among the states within 0.1 eV of the edge.", "Coordinates of k are in the reciprocal axes of the conventional cell.", "The remaining notes are on the crystal's structure and ground state.", "The gap of a halide in r²SCAN+rVV10 is typically 25 to 35% too narrow, by our tests."], "values": {"electron_mass_mₑ": 0.49, "electron_masses_by_direction_mₑ": {"at 3° from c": 0.34, "along b": 0.5, "at 3° from the normal to the bc plane": 0.89}, "electron_mass_within_layers_mₑ": 0.4, "electron_density_of_states_mass_mₑ": 0.5, "effective_density_of_conduction_states_at_300_K_per_cm3": 8.9e+18, "conduction_bottom_at": "Γ", "distance_to_the_next_conduction_band_eV": 0.46, "hole_mass_mₑ": 3.1, "hole_masses_by_direction_mₑ": {"at 6° from the normal to the ab plane": 1.8, "along b": 2.8, "at 6° from a": 15}, "hole_mass_within_layers_mₑ": 2.2, "hole_density_of_states_mass_mₑ": 3.4, "effective_density_of_valence_states_at_300_K_per_cm3": 1.6e+20, "valence_top_at": "zone-boundary point k = (0.5, 0, 0)", "distance_to_the_next_valence_band_eV": 0.0}, "structure": {"cell": {"a": 7.985, "b": 7.46, "c": 13.145, "beta": 102.27}, "sites": [["Ba", "2e", 0, 0.1373, 0.25], ["Al", "4g", 0.204, 0.2782, 0.9447], ["Br", "4g", 0.0837, 0.2064, 0.6047], ["Br", "4g", 0.2608, 0.4408, 0.3869], ["Br", "4g", 0.2893, 0.2826, 0.1242], ["Br", "4g", 0.3561, 0.0673, 0.8724]], "relaxed_in": "r²SCAN+rVV10", "starting_structure": "a guess, made by putting other elements into another crystal's structure, and relaxing or resizing it with learned potentials"}, "ground_state": {"method": "r²SCAN+rVV10", "program": "dft", "energy_above_hull_meV_per_atom": 0, "magnetic_order": "none"}, "run_times": {"this_property": ["r²SCAN+rVV10 single point with band energies, 6 runs (22 atoms, 12 k-points): from 12 s (bands at 26 k-points) to 58 s (bands at 320 k-points) on 16 vCPUs, summing to 3.1 min.", "BoltzTraP2, band interpolation and Boltzmann transport (22 atoms, 15 bands, 502 irreducible k-points): 17 s on 4 vCPUs (AMD EPYC).", "Together these used 50 vCPU-minutes."]}}